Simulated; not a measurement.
{"formula": "SrZr2N3", "space_group": "Immm", "property": "plasma frequency and Fermi velocity", "method": {"name": "r²SCAN", "program": "The DFT code and BoltzTraP2 26.3.1", "known_error": "In our tests on 28 metals, its plasma frequencies missed the measured ones by 13% in the median and were mostly too high, most of all in the magnets Fe and FeSn, at 1.7 and 2.6 times the measured."}, "notes": ["BoltzTraP2 interpolated the bands from 408 irreducible k-points. The sums over the Fermi surface are at 300 K, without spin–orbit coupling. The plasma frequency is Drude's, unscreened. All electrons are taken to have one mean free path λ, which isn't calculated. Correlations that make electrons heavier are left out."], "values": {"plasma_frequency_eV": 3.08, "rms_fermi_velocity_1e5_m_per_s": 3.94, "resistivity_times_mean_free_path_1e-16_ohm_m2": 23.5, "lowest_plasma_frequency_eV": 2.55, "highest_plasma_frequency_eV": 3.41, "resistivity_times_mean_free_path_along_best_axis_1e-16_ohm_m2": 18.2, "resistivity_times_mean_free_path_along_worst_axis_1e-16_ohm_m2": 32.2}, "structure": {"cell": {"a": 3.607, "b": 4.493, "c": 11.161}, "sites": [["Sr", "2a", 0, 0, 0], ["Zr", "4i", 0, 0, 0.3133], ["N", "2c", 0.5, 0.5, 0], ["N", "4j", 0.5, 0, 0.2043]], "relaxed_in": "r²SCAN", "starting_structure": "a guess, made by putting other elements into a known structure and scaling its cell"}, "ground_state": {"method": "r²SCAN", "program": "dft", "energy_above_hull_meV_per_atom": 59, "magnetic_order": "none"}, "notes_on_the_results": {"notes": ["The plasma frequency is 3.41 eV along a, 3.21 along b and 2.55 along c, with a root mean square of 3.08. On their own k-mesh, these sums have 0.35 states per eV and atom at the Fermi level.", "The resistivity times λ is 18.2 × 10⁻¹⁶ Ω m² along a, 24.1 along b and 32.2 along c, with a harmonic mean of 23.5.", "The remaining notes are on the crystal's structure and ground state.", "The crystal lies 59 meV per atom above another structure of this formula, one from our own calculations in space group P-3m1."]}, "run_times": {"this_property": ["r²SCAN single point with band energies, 2 runs (6 atoms, 480 k-points): 14 s (bands at 162 k-points) and 19 s (bands at 320 k-points) on 4 vCPUs (AMD EPYC).", "r²SCAN single point with band energies (6 atoms, 480 k-points, bands at 408 k-points): 6 s on 16 vCPUs (AMD EPYC).", "BoltzTraP2, band interpolation and Boltzmann transport, 2 runs (6 atoms, 2 bands): 3 s (162 irreducible k-points) and 3 s (408 irreducible k-points) on 4 vCPUs (AMD EPYC).", "Together these used 4.2 vCPU-minutes."]}}